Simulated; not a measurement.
{"formula": "Sc6In2BO", "space_group": "Fm-3m", "property": "plasma frequency and Fermi velocity", "method": {"name": "r²SCAN", "program": "The DFT code and BoltzTraP2 26.3.1", "known_error": "In our tests on 28 metals, its plasma frequencies missed the measured ones by 13% in the median and were mostly too high, most of all in the magnets Fe and FeSn, at 1.7 and 2.6 times the measured."}, "notes": ["BoltzTraP2 interpolated the bands from 47 irreducible k-points. The sums over the Fermi surface are at 300 K, without spin–orbit coupling. The plasma frequency is Drude's, unscreened. All electrons are taken to have one mean free path λ, which isn't calculated. Correlations that make electrons heavier are left out."], "values": {"plasma_frequency_eV": 2.18, "rms_fermi_velocity_1e5_m_per_s": 2.85, "resistivity_times_mean_free_path_1e-16_ohm_m2": 30.3}, "structure": {"cell": {"a": 9.097}, "sites": [["Sc", "24e", 0.2514, 0, 0], ["In", "8c", 0.25, 0.25, 0.25], ["B", "4a", 0, 0, 0], ["O", "4b", 0.5, 0.5, 0.5]], "relaxed_in": "r²SCAN", "starting_structure": "a guess, made by putting other elements into another crystal's structure, and relaxing or resizing it with learned potentials"}, "ground_state": {"method": "r²SCAN", "program": "dft", "energy_above_hull_meV_per_atom": 0, "magnetic_order": "none"}, "notes_on_the_results": {"notes": ["On their own k-mesh, these sums have 0.42 states per eV and atom at the Fermi level."]}, "run_times": {"this_property": ["r²SCAN single point with band energies, 2 runs (10 atoms, 6×6×6 k-mesh): 17 s (bands at 20 k-points) and 20 s (bands at 47 k-points) on 4 vCPUs (AMD EPYC).", "r²SCAN single point with band energies (10 atoms, 6×6×6 k-mesh, bands at 320 k-points): 14 s on 16 vCPUs (AMD EPYC).", "BoltzTraP2, band interpolation and Boltzmann transport, 2 runs (10 atoms, 3 bands): 2 s (20 irreducible k-points) and 2 s (47 irreducible k-points) on 4 vCPUs (AMD EPYC).", "Together these used 6.5 vCPU-minutes."]}}